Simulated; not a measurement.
{"formula": "Hf6C4As", "space_group": "Cmcm", "property": "plasma frequency and Fermi velocity", "method": {"name": "r²SCAN", "program": "The DFT code and BoltzTraP2 26.3.1", "known_error": "In our tests on 28 metals, its plasma frequencies missed the measured ones by 13% in the median and were mostly too high, most of all in the magnets Fe and FeSn, at 1.7 and 2.6 times the measured."}, "notes": ["BoltzTraP2 interpolated the bands from 2092 irreducible k-points. The sums over the Fermi surface are at 300 K, without spin–orbit coupling. The plasma frequency is Drude's, unscreened. All electrons are taken to have one mean free path λ, which isn't calculated. Correlations that make electrons heavier are left out."], "structure": {"cell": {"a": 3.369, "b": 10.981, "c": 17.196}, "sites": [["Hf", "4a", 0, 0, 0], ["Hf", "4c", 0, 0.1513, 0.25], ["Hf", "8f", 0, 0.2744, 0.5776], ["Hf", "8f", 0, 0.4626, 0.1512], ["C", "8f", 0, 0.0904, 0.1235], ["C", "8f", 0, 0.361, 0.0401], ["As", "4c", 0, 0.8375, 0.25]], "relaxed_in": "r²SCAN", "starting_structure": "a guess, made by putting other elements into another crystal's structure, and relaxing or resizing it with learned potentials"}, "values": {"plasma_frequency_eV": 2.66, "rms_fermi_velocity_1e5_m_per_s": 5.09, "resistivity_times_mean_free_path_1e-16_ohm_m2": 36.5, "lowest_plasma_frequency_eV": 1.52, "highest_plasma_frequency_eV": 3.13, "resistivity_times_mean_free_path_along_best_axis_1e-16_ohm_m2": 26.1, "resistivity_times_mean_free_path_along_worst_axis_1e-16_ohm_m2": 99.3}, "ground_state": {"method": "r²SCAN", "program": "dft", "energy_above_hull_meV_per_atom": 0, "magnetic_order": "none"}, "notes_on_the_results": {"notes": ["The plasma frequency is 3.13 eV along b, 3.03 along a and 1.52 along c, with a root mean square of 2.66. On their own k-mesh, these sums have 0.15 states per eV and atom at the Fermi level.", "The resistivity times λ is 26.1 × 10⁻¹⁶ Ω m² along a, 29.6 along b and 99.3 along c, with a harmonic mean of 36.5."]}, "run_times": {"this_property": ["r²SCAN single point with band energies, 10 runs (22 atoms, 160 k-points): from 44 s (bands at 72 k-points) to 4.8 min (bands at 840 k-points) on 16 vCPUs (Intel Xeon), summing to 26 min.", "BoltzTraP2, band interpolation and Boltzmann transport, 5 runs (22 atoms, 7 bands): from 4 s (143 irreducible k-points) to 21 s (2,092 irreducible k-points) on 4 vCPUs (AMD EPYC), summing to 41 s.", "Together these used 6.9 vCPU-hours."]}}